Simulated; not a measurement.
{"material": "Fd-3m Si(100) on R-3 Ba₂BiSbO₆(01-12)", "family": "junctions of semiconductors and insulators", "design": {"substrate": "Ba2BiSbO6", "film": "Si", "fit": 1}, "method": "One abrupt interface between two stoichiometric slabs in vacuum, at 0 K, with the film strained to the substrate. Indices are on the axes of each space group's standard setting. Each crystal was relaxed beforehand in r²SCAN+rVV10 in VASP. The learned potential PET-MAD ranked its faces and endings, and with D3 chose the arrangement, and but for magnetic metals and some other magnets set the film's thinning and inner displacements and each slab's far face, which DFT holds as they are. r²SCAN+rVV10 in our DFT code (PAW, 480 eV, dipole correction) relaxed up to 6 Å on each side of the interface, and the same atoms of each slab alone, for up to three pairs of endings. The values are those of the pair with the highest work of separation less the cost of its two cuts, which is the potential's less what the bare slabs gain in DFT. A further search with PET-MAD and D3 then tried Ba₂BiSbO₆(01-12) with further neutral cuts. Its best pair of endings was relaxed in the same way, with its next if that was within 0.5 J/m², unless the potential put them over 1.5 J/m² behind the first search's best. They're ranked against single points of the first search's leading pair on that build, whose relaxed bare film they use where they share it. In that ranking the cuts' costs are from the bare slabs' DFT energies. Any lead of under 0.4 J/m² then counts as a tie, as does one against a further pair that rests on the cost of a slab whose two faces are unlike. Band edges are those of the unstrained bulk crystals in HSE06, plus any spin–orbit shift, lined up by the atoms' potentials in each slab's middle, and followed to the interface along any field there. The spin–orbit shifts of Ba₂BiSbO₆ are HSE06's own, on that build. They're how far the whole zone's edges move, against the mean potential, when the coupling is turned on.", "check_against_measurements": {"summary": "The valence offsets were compared with published measurements on 103 pairs, whatever face was measured, and the conduction offsets on 40, many of them derived from measured gaps. They were 0.91 and 0.93 eV off (root mean square). Half of the valence offsets were within 0.38 eV, but 19 missed by over 1 eV, and the worst by 3.9 eV. Sorted afterwards, those with a face that is said to be made neutral by a partly filled plane, or with a warning of a field, did no better than predicting no change, and those with a gap of over 6 eV were about 1.2 eV off. The work and the dipole are unchecked. About a fifth of the library was added after this comparison: most of its magnets, ordered alloys and semimetals, every crystal of over 24 atoms, and those with Pr, Nd or a noble gas.", "properties": {"valence offset": {"bar": "missed, with a mean error in a change of 0.92 eV, against a bar of 0.35 and 1.76 for predicting no change", "least_change_taken_as_resolved": "0.95 eV"}, "conduction offset": {"bar": "missed, with a mean error in a change of 0.70 eV, against a bar of 0.35 and 1.42 for predicting no change", "least_change_taken_as_resolved": "0.95 eV"}}}, "known_limit": "Our DFT code often warns that a k-mesh, which is shifted off Γ, lacks the crystal's symmetry. For 107 bulk crystals with that warning, the HSE06 gaps were within 0.1 eV of VASP's. Its effect on the slabs is untested.", "warnings": ["Nothing tests how far the two crystals would react in time, or whether this interface could be grown. Other faces, endings or oxygen contents can give very different values."], "caution": "Some of these results are doubtful; see the notes after them.", "substrate": {"formula": "Ba2BiSbO6", "space_group": "R-3", "lattice_lengths_A": [6.066, 6.066, 14.669], "face": "(01-12)", "cells_in_the_ending": 1, "outer_planes_before_relaxing": "BiSbO₂, O₂ at 0.4 Å, Ba₂O at 2.3 Å, O at 2.5 Å", "on_the_relaxed_bare_face": "each element's outermost atom lies at a depth of 0.0 Å for Bi, 0.1 Å for O, 0.3 Å for Sb and 2.1 Å for Ba", "hse06_gap_eV": 2.59, "r2scan_rvv10_gap_without_spin_orbit_coupling_eV": 2.34, "spin_orbit_coupling_included": true, "bare_ionisation_energy_eV": 5.39, "bare_electron_affinity_eV": 2.8}, "film": {"formula": "Si", "space_group": "Fd-3m", "lattice_lengths_A": [5.431, 5.431, 5.431], "face": "(100)", "cells_in_the_ending": 1, "outer_planes_before_relaxing": "Si, Si at 1.4 Å, Si at 2.7 Å", "note": "The lattice lengths are the unstrained crystal's, and the bare levels the strained film's.", "hse06_gap_eV": 1.12, "r2scan_rvv10_gap_without_spin_orbit_coupling_eV": 0.73, "spin_orbit_coupling_included": false, "bare_ionisation_energy_eV": 5.24, "bare_electron_affinity_eV": 4.12}, "fit": "5 cells of Si(100) on 2 of Ba₂BiSbO₆(01-12), with [01-3] along [2-201], in 73.0 Å² and 195 atoms; the film is strained by −0.1% and −0.9% in the plane and +0.5% along its normal", "values": {"valence_offset_eV": 1.37, "conduction_offset_eV": -0.11, "work_of_separation_J_per_m2": 2.21, "shortest_distance_across_A": 1.62, "interface_dipole_eV": 1.22, "alignment": "between types I and II, as the two conduction edges are nearly level"}, "standard_errors": {}, "definitions": {"valence_offset_eV": "The film's valence edge less the substrate's.", "conduction_offset_eV": "The film's conduction edge less the substrate's.", "work_of_separation_J_per_m2": "The energy to part the interface into two relaxed slabs, with the film still strained.", "shortest_distance_across_A": "The shortest distance between an atom of the substrate and one of the film.", "interface_dipole_eV": "How far joining raises the film's levels against the substrate's, from where a common vacuum level puts them."}, "search": ["the learned potential PET-MAD, with D3's dispersion, relaxed 32 placings of 2 pairs of endings in its first search and 32 more in its further one, and has a work of separation of 2.34 J/m² for the reported placing", "Ba₂BiSbO₆ ends, before relaxing and in one cell of its face, in BiSbO₂, O₂ at 0.4 Å, Ba₂O at 2.3 Å, O at 2.5 Å", "Si ends, before relaxing and in one cell of its face, in Si, Si at 1.4 Å, Si at 2.7 Å", "the far face of Si, away from the interface, is capped with hydrogen, which the count of atoms includes"], "other_endings": ["in the same functional, on the earlier build, with Ba₂BiSbO₆ ending in BaO, BiSbO₂ at 2.0 Å, O₂ at 2.3 Å (the cut goes through a plane of Ba₂O₂, and leaves it partly filled, with BaO), which ranks 0.99 J/m² behind: valence offset +1.00 eV, conduction offset −0.47 eV, dipole +2.33 eV and work of separation 1.39 J/m², with a bare ionisation energy of 3.91 eV for Ba₂BiSbO₆ and Si–O nearest across (its joined cell's furthest atom, of Si, moved 1.59 Å; less sure, for a rearranged joined cell and a rearranged bare slab)", "in the same functional, on the earlier build, with Ba₂BiSbO₆ ending in BaO, BiSbO₂ at 2.0 Å, O₂ at 2.3 Å (the cut goes through a plane of Ba₂O₂, and leaves it partly filled, with BaO), in a second arrangement of those planes, which ranks 1.01 J/m² behind: valence offset +1.34 eV, conduction offset −0.14 eV, dipole +2.69 eV and work of separation 1.39 J/m², with a bare ionisation energy of 3.88 eV for Ba₂BiSbO₆ and Si–O nearest across (its joined cell's furthest atom, of Si, moved 1.18 Å)", "in the potential alone with Ba₂BiSbO₆ ending in Ba₂O, O at 0.3 Å, BiSbO₂ at 2.2 Å, O₂ at 2.5 Å, from a further search, which ranks 1.31 J/m² behind there; it didn't go on to DFT"], "bonding": "shortest distance across 1.62 Å (Si–O, the film's atom first); contacts within 1.17 times their covalent radii and 0.7 Å of both atoms' shortest: Si–O 5.5 per nm² at 1.62–1.64 Å, Si–Bi 1.4 per nm² at 2.73 Å", "structure": {"cell_A": [[6.014, 6.066, 0.0], [-6.014, 6.066, 0.0], [0.0, 0.0, 60.48]], "symbols": "O Ba Ba O O O Bi Sb O O O Ba Ba O O O Bi Sb O O O Ba Ba O O O Bi Sb O O O Ba Ba O O O Bi Sb O O O Ba Ba O O O Bi Sb O O O Ba Ba O O O Bi Sb O O O Ba Ba O O O Bi Sb O O O Ba Ba O O O Bi Sb O O O Ba Ba O O O Bi Sb O O O Ba Ba O O O Bi Sb O O Si Si Si Si Si Si Si Si Si Si Si Si Si Si Si Si Si H H Si Si Si Si Si Si Si Si Si Si Si Si Si Si Si Si Si H H Si Si Si Si Si Si Si Si Si Si Si Si Si Si Si Si Si H H Si Si Si Si Si Si Si Si Si Si Si Si Si Si Si Si Si H H Si Si Si Si Si Si Si Si Si Si Si Si Si Si Si Si Si H H", "substrate_atoms": 100, "positions_from_the_learned_potential_A": [[-0.14, 6.38, 7.71], [-3.4, 6.19, 7.91], [-0.36, 9.02, 7.91], [-3.19, 8.84, 7.91], [3.89, 4.72, 9.67], [1.12, 4.18, 9.71], [-0.27, 6.07, 9.88], [2.77, 3.06, 9.88], [-1.57, 8.02, 10.06], [-4.36, 7.47, 10.08], [2.76, 3.32, 11.87], [-0.16, 9.12, 12.13], [-3.22, 6.06, 12.14], [-0.15, 11.84, 12.32], [1.1, 1.54, 14.04], [-1.7, 7.32, 14.07], [2.85, 3.03, 14.26], [-0.16, 6.07, 14.26], [1.39, 4.82, 14.45], [-1.41, 10.59, 14.47], [-0.15, 6.35, 16.23], [-3.13, 6.07, 16.39], [-0.14, 9.1, 16.4], [-3.11, 8.81, 16.55], [4.16, 4.57, 18.31], [1.36, 4.28, 18.34], [-0.1, 6.07, 18.53], [2.9, 3.03, 18.53], [-1.56, 7.85, 18.72], [-4.37, 7.56, 18.74], [2.91, 3.32, 20.5], [-0.07, 9.1, 20.66], [-3.09, 6.07, 20.67], [-0.06, 11.84, 20.82], [1.21, 1.54, 22.58], [-1.6, 7.32, 22.61], [2.97, 3.01, 22.8], [-0.08, 6.05, 22.79], [1.48, 4.79, 22.87], [-1.27, 10.53, 22.91], [-0.12, 6.34, 24.72], [-3.04, 5.88, 24.99], [-0.17, 9.0, 24.98], [-3.22, 8.43, 25.43], [4.15, 4.57, 26.06], [1.41, 4.68, 26.4], [5.55, 6.03, 27.01], [2.89, 3.44, 27.11], [-0.95, 8.86, 28.17], [1.02, 1.52, 28.16], [-0.14, 0.31, 7.71], [2.61, 6.19, 7.91], [-0.36, 2.96, 7.91], [2.83, 8.84, 7.91], [-2.13, 4.72, 9.67], [1.12, 10.24, 9.71], [5.74, 6.07, 9.88], [2.77, 9.12, 9.88], [-1.57, 1.96, 10.06], [1.66, 7.47, 10.08], [-3.25, 3.32, 11.87], [-0.16, 3.05, 12.13], [2.79, 6.06, 12.14], [-0.15, 5.77, 12.32], [1.1, 7.6, 14.04], [4.31, 7.32, 14.07], [2.85, 9.1, 14.26], [5.86, 6.07, 14.26], [-4.62, 4.82, 14.45], [-1.41, 4.53, 14.47], [-0.15, 0.29, 16.23], [2.89, 6.07, 16.39], [-0.14, 3.03, 16.4], [2.9, 8.81, 16.55], [-1.85, 4.57, 18.31], [1.36, 10.35, 18.34], [5.91, 6.07, 18.53], [2.9, 9.1, 18.53], [-1.56, 1.78, 18.72], [1.65, 7.56, 18.74], [-3.11, 3.32, 20.5], [-0.07, 3.03, 20.66], [2.92, 6.07, 20.67], [-0.06, 5.78, 20.82], [1.21, 7.6, 22.58], [4.42, 7.32, 22.61], [2.92, 9.14, 22.74], [5.98, 6.04, 22.8], [-4.45, 4.8, 22.78], [-1.34, 4.49, 22.92], [-5.77, 6.12, 24.75], [2.76, 6.31, 24.77], [0.1, 3.01, 24.79], [2.34, 9.09, 25.57], [-1.47, 4.4, 26.61], [-3.89, 4.66, 28.01], [-0.07, 5.75, 27.44], [-2.7, 2.93, 27.29], [-1.47, 1.62, 26.21], [3.69, 6.14, 28.29], [3.92, 6.49, 51.39], [3.0, 8.2, 50.09], [-1.2, 2.74, 48.73], [-0.57, 0.93, 47.37], [3.64, 6.39, 46.01], [3.04, 8.21, 44.65], [-1.17, 2.75, 43.28], [-0.57, 0.93, 41.92], [3.64, 6.39, 40.55], [3.04, 8.21, 39.19], [-1.17, 2.75, 37.82], [-0.57, 0.93, 36.46], [3.64, 6.39, 35.09], [3.02, 8.2, 33.72], [-1.26, 2.77, 32.28], [-0.59, 0.87, 31.06], [3.85, 5.63, 29.81], [3.4, 6.32, 52.77], [-0.7, 0.88, 51.59], [0.31, 5.27, 51.39], [-0.61, 6.99, 50.09], [1.2, 7.59, 48.73], [1.83, 5.78, 47.37], [0.03, 5.17, 46.01], [-0.57, 6.99, 44.65], [1.23, 7.6, 43.28], [1.83, 5.78, 41.92], [0.03, 5.17, 40.55], [-0.57, 6.99, 39.19], [1.23, 7.6, 37.82], [1.83, 5.78, 36.46], [0.03, 5.17, 35.09], [-0.53, 7.02, 33.7], [1.26, 7.63, 32.26], [1.81, 5.68, 31.0], [0.24, 4.49, 29.77], [-0.21, 5.1, 52.77], [1.7, 5.73, 51.59], [-0.9, 8.91, 51.39], [4.21, 4.56, 50.09], [-0.0, 11.23, 48.73], [0.63, 9.42, 47.37], [-1.17, 8.81, 46.01], [4.24, 4.57, 44.65], [0.03, 11.24, 43.28], [0.63, 9.42, 41.92], [-1.17, 8.81, 40.55], [4.24, 4.57, 39.19], [0.03, 11.24, 37.82], [0.63, 9.42, 36.46], [-1.17, 8.81, 35.09], [4.23, 4.55, 33.77], [0.05, 11.25, 32.47], [0.68, 9.55, 30.98], [-1.25, 9.35, 29.68], [-1.41, 8.74, 52.77], [0.5, 9.37, 51.59], [1.51, 1.63, 51.39], [0.6, 3.35, 50.09], [2.4, 3.95, 48.73], [-2.98, 8.21, 47.37], [1.23, 1.53, 46.01], [0.63, 3.35, 44.65], [2.43, 3.96, 43.28], [-2.98, 8.21, 41.92], [1.23, 1.53, 40.55], [0.63, 3.35, 39.19], [2.43, 3.96, 37.82], [-2.98, 8.21, 36.46], [1.23, 1.53, 35.09], [0.57, 3.33, 33.71], [2.42, 3.92, 32.42], [-2.96, 8.25, 30.95], [-4.69, 7.21, 29.7], [1.0, 1.47, 52.77], [-3.11, 8.16, 51.59], [-3.3, 4.06, 51.39], [-4.21, 5.78, 50.09], [-2.41, 6.38, 48.73], [-1.78, 4.57, 47.37], [-3.58, 3.96, 46.01], [-4.18, 5.78, 44.65], [-2.38, 6.39, 43.28], [-1.78, 4.57, 41.92], [-3.58, 3.96, 40.55], [-4.18, 5.78, 39.19], [-2.38, 6.39, 37.82], [-1.78, 4.57, 36.46], [-3.58, 3.96, 35.09], [-4.12, 5.8, 33.75], [-2.33, 6.43, 32.33], [-1.81, 4.64, 30.88], [-3.88, 4.88, 29.62], [-3.82, 3.89, 52.77], [-1.91, 4.52, 51.59]], "relaxed_positions_A": [[-0.14, 6.38, 7.71], [-3.4, 6.19, 7.91], [-0.36, 9.02, 7.91], [-3.19, 8.84, 7.91], [3.89, 4.72, 9.67], [1.12, 4.18, 9.71], [-0.27, 6.07, 9.88], [2.77, 3.06, 9.88], [-1.57, 8.02, 10.06], [-4.36, 7.47, 10.08], [2.76, 3.32, 11.87], [-0.16, 9.12, 12.13], [-3.22, 6.06, 12.14], [-0.15, 11.84, 12.32], [1.1, 1.54, 14.04], [-1.7, 7.32, 14.07], [2.85, 3.03, 14.26], [-0.16, 6.07, 14.26], [1.39, 4.82, 14.45], [-1.41, 10.59, 14.47], [-0.15, 6.35, 16.23], [-3.13, 6.07, 16.39], [-0.14, 9.1, 16.4], [-3.11, 8.81, 16.55], [4.16, 4.57, 18.31], [1.36, 4.28, 18.34], [-0.1, 6.07, 18.53], [2.9, 3.03, 18.53], [-1.56, 7.85, 18.72], [-4.37, 7.56, 18.74], [2.91, 3.32, 20.5], [-0.07, 9.1, 20.66], [-3.09, 6.07, 20.67], [-0.06, 11.84, 20.82], [1.21, 1.54, 22.58], [-1.6, 7.32, 22.61], [2.97, 3.01, 22.78], [-0.08, 6.05, 22.79], [1.48, 4.77, 22.86], [-1.3, 10.54, 22.88], [-0.12, 6.33, 24.72], [-3.09, 5.88, 24.99], [-0.2, 9.03, 24.97], [-3.21, 8.41, 25.52], [4.16, 4.58, 26.1], [1.43, 4.7, 26.41], [5.56, 6.07, 27.05], [2.91, 3.46, 27.16], [-1.01, 8.78, 28.13], [0.93, 1.64, 28.24], [-0.14, 0.31, 7.71], [2.61, 6.19, 7.91], [-0.36, 2.96, 7.91], [2.83, 8.84, 7.91], [-2.13, 4.72, 9.67], [1.12, 10.24, 9.71], [5.74, 6.07, 9.88], [2.77, 9.12, 9.88], [-1.57, 1.96, 10.06], [1.66, 7.47, 10.08], [-3.25, 3.32, 11.87], [-0.16, 3.05, 12.13], [2.79, 6.06, 12.14], [-0.15, 5.77, 12.32], [1.1, 7.6, 14.04], [4.31, 7.32, 14.07], [2.85, 9.1, 14.26], [5.86, 6.07, 14.26], [-4.62, 4.82, 14.45], [-1.41, 4.53, 14.47], [-0.15, 0.29, 16.23], [2.89, 6.07, 16.39], [-0.14, 3.03, 16.4], [2.9, 8.81, 16.55], [-1.85, 4.57, 18.31], [1.36, 10.35, 18.34], [5.91, 6.07, 18.53], [2.9, 9.1, 18.53], [-1.56, 1.78, 18.72], [1.65, 7.56, 18.74], [-3.11, 3.32, 20.5], [-0.07, 3.03, 20.66], [2.92, 6.07, 20.67], [-0.06, 5.78, 20.82], [1.21, 7.6, 22.58], [4.42, 7.32, 22.61], [2.91, 9.14, 22.75], [5.97, 6.03, 22.79], [-4.47, 4.79, 22.76], [-1.35, 4.5, 22.9], [-5.81, 6.12, 24.73], [2.8, 6.3, 24.75], [0.12, 3.0, 24.79], [2.32, 9.09, 25.56], [-1.47, 4.39, 26.58], [-3.84, 4.72, 27.96], [-0.08, 5.82, 27.28], [-2.72, 2.95, 27.27], [-1.47, 1.63, 26.22], [3.74, 6.14, 28.3], [3.94, 6.46, 51.39], [3.02, 8.18, 50.1], [-1.18, 2.72, 48.73], [-0.55, 0.91, 47.38], [3.66, 6.36, 46.01], [3.06, 8.18, 44.65], [-1.15, 2.73, 43.28], [-0.55, 0.91, 41.92], [3.66, 6.36, 40.55], [3.06, 8.18, 39.19], [-1.15, 2.73, 37.83], [-0.55, 0.91, 36.46], [3.66, 6.36, 35.1], [3.04, 8.19, 33.72], [-1.22, 2.72, 32.29], [-0.57, 0.81, 31.08], [3.9, 5.59, 29.81], [3.42, 6.3, 52.77], [-0.68, 0.86, 51.6], [0.33, 5.25, 51.39], [-0.58, 6.97, 50.1], [1.22, 7.57, 48.73], [1.85, 5.76, 47.38], [0.05, 5.15, 46.01], [-0.55, 6.97, 44.65], [1.25, 7.58, 43.28], [1.85, 5.76, 41.92], [0.05, 5.15, 40.55], [-0.55, 6.97, 39.19], [1.25, 7.58, 37.83], [1.85, 5.76, 36.46], [0.05, 5.15, 35.1], [-0.5, 6.99, 33.71], [1.27, 7.63, 32.27], [1.92, 5.68, 31.07], [0.11, 4.94, 29.85], [-0.19, 5.08, 52.77], [1.72, 5.71, 51.6], [-0.87, 8.89, 51.39], [4.23, 4.54, 50.1], [0.02, 11.21, 48.73], [0.65, 9.4, 47.38], [-1.15, 8.79, 46.01], [4.26, 4.54, 44.65], [0.05, 11.22, 43.28], [0.65, 9.4, 41.92], [-1.15, 8.79, 40.55], [4.26, 4.54, 39.19], [0.05, 11.22, 37.83], [0.65, 9.4, 36.46], [-1.15, 8.79, 35.1], [4.25, 4.53, 33.77], [0.08, 11.19, 32.46], [0.7, 9.51, 30.91], [-1.26, 9.3, 29.67], [-1.39, 8.72, 52.77], [0.52, 9.35, 51.6], [1.53, 1.61, 51.39], [0.62, 3.33, 50.1], [2.43, 3.93, 48.73], [-2.96, 8.19, 47.38], [1.25, 1.51, 46.01], [0.65, 3.33, 44.65], [2.46, 3.94, 43.28], [-2.96, 8.18, 41.92], [1.25, 1.51, 40.55], [0.65, 3.33, 39.19], [2.46, 3.94, 37.83], [-2.96, 8.18, 36.46], [1.25, 1.51, 35.1], [0.58, 3.32, 33.72], [2.44, 3.85, 32.44], [-2.95, 8.21, 30.95], [-4.7, 7.17, 29.72], [1.02, 1.44, 52.77], [-3.09, 8.14, 51.6], [-3.28, 4.04, 51.39], [-4.19, 5.76, 50.1], [-2.39, 6.36, 48.73], [-1.76, 4.55, 47.38], [-3.56, 3.94, 46.01], [-4.16, 5.76, 44.65], [-2.36, 6.36, 43.28], [-1.75, 4.54, 41.92], [-3.56, 3.94, 40.55], [-4.16, 5.76, 39.19], [-2.36, 6.36, 37.83], [-1.75, 4.54, 36.46], [-3.56, 3.94, 35.1], [-4.12, 5.77, 33.75], [-2.32, 6.42, 32.37], [-1.9, 4.6, 30.91], [-3.9, 4.87, 29.59], [-3.79, 3.87, 52.77], [-1.88, 4.5, 51.6]], "largest_force_eV_per_A": 0.053}, "notes_on_the_results": {"warnings": ["The slab of Ba₂BiSbO₆ carries a field, by which its levels are put 0.18 eV lower at the interface than in its middle. The values are less sure for that.", "The joined cell has rearranged, moving an atom of O in Ba₂BiSbO₆ by 2.6 Å, and another search could end elsewhere.", "The crystals have begun to react or mix, and the values include that. These atoms have lost at least half of their shortest bonds to their own crystal, and are bonded to the other: 2 O of Ba₂BiSbO₆ (from Sb to Si).", "Alone, the slab of Si has rearranged, moving an atom of Si by 1.2 Å. Its bare levels are that slab's, and the work is measured against it.", "The comparison with measurements was made on an earlier build than this pair's runs, and wasn't repeated on theirs.", "The comparison with measurements had no search of the whole zone, and took every spin–orbit shift from r²SCAN, so it doesn't test how the edges of Ba₂BiSbO₆ are found here."]}, "run_times": ["structure search with the learned potential PET-MAD and D3 (195 atoms): 578 s on 16 vCPUs (AMD EPYC).", "r²SCAN+rVV10 potentials and edges of a bulk crystal in our DFT code, 2 runs (2 to 10 atoms): 5 s each on 16 vCPUs (AMD EPYC, Intel Xeon).", "HSE06 band edges of a bulk crystal in our DFT code, 2 runs (2 to 10 atoms): 6 to 11 s each on 16 vCPUs (Intel Xeon).", "r²SCAN+rVV10 relaxation of a slab in our DFT code, 5 runs (95 to 195 atoms): 67 to 486 s each on 16 vCPUs (AMD EPYC, Intel Xeon).", "r²SCAN+rVV10 single point of a slab in our DFT code, 5 runs (95 to 195 atoms): 46 to 382 s each on 16 vCPUs (AMD EPYC, Intel Xeon).", "structure search with the learned potential PET-MAD and D3 (195 atoms): 495 s on 16 vCPUs (Intel Xeon).", "r²SCAN+rVV10 single point of a slab in our DFT code, 2 runs (195 atoms): 187 to 480 s each on 32 vCPUs (Intel Xeon).", "r²SCAN+rVV10 single point of a slab in our DFT code, 2 runs (100 atoms): 251 to 259 s each on 16 vCPUs (Intel Xeon).", "r²SCAN+rVV10 single point of a slab in our DFT code (95 atoms): 230 s on 8 vCPUs (Intel Xeon).", "potentials and band edges of a bulk crystal in our DFT code, in r²SCAN+rVV10, 2 runs (2 to 10 atoms): 4 to 11 s each on 16 vCPUs (Intel Xeon).", "r²SCAN+rVV10 relaxation of a slab in our DFT code, 2 runs (100 to 195 atoms): 167 to 1,146 s each on 16 vCPUs (Intel Xeon).", "energies of bare slabs, with their faces cut and relaxed, in the learned potential PET-MAD with D3 (100 atoms): 42 s on 4 vCPUs (AMD EPYC).", "HSE06 band edges of Ba₂BiSbO₆, at listed points and over the zone, in our DFT code (10 atoms): 13 s on 16 vCPUs (AMD EPYC).", "HSE06 band edges of Ba₂BiSbO₆ over the zone, without and with spin–orbit coupling, each started from r²SCAN, in our DFT code (10 atoms): 150 s on 16 vCPUs (Intel Xeon).", "HSE06 band edges of Si, at listed points and over the zone, in our DFT code (2 atoms): 7 s on 16 vCPUs (AMD EPYC)."]}